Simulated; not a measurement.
{"series": "Adsorption of compounds of Ti on a free monolayer of MoS₂", "what_changes": "the ligands", "about": "These values are gathered from the members' own records, and the series may have further members that aren't given here. A pair of members is compared in the methods that have both. The methods disagree on it if two put it in opposite orders, each by more than any stated margin, and it's otherwise too close to tell if one is within that margin. Signs are counted likewise. A percentage is null where the mean size is within the margin. Agreement between methods doesn't show that they're right.", "quantities": [{"quantity": "adsorption energy, in eV", "methods_and_checks": ["Plane-wave PAW DFT, with one adsorbate in a periodic slab's cell. A learned potential proposed the poses, r²SCAN+rVV10 relaxed the best, and the other functionals took its lowest structure, which they relaxed again on metals and left as it was elsewhere, so another form may be lower in them. Each value is for the lowest structure found in which the adsorbate stays whole, counted from the clean slab and the free adsorbate, and is negative for binding. A member that reacted in every start, or in effect in its lowest structure, is missing. Reactions weren't searched for and no barrier was calculated, so a member with no remark on a lower product may be only metastable too. Members can also differ in their cell, as each one's coverage shows, and unlike surfaces in their slab's thickness and in how fully they're ended."], "members": [{"member": "TiF4", "note": "0.7 per nm²; Ti partly bonded to the surface's S at 3.21 Å; its class is unchecked against measurements", "r²SCAN+rVV10": -0.34, "rev-vdW-DF2": -0.25, "RPBE-D3": -0.28, "HSE06-D3": -0.47, "ωB97M-V": -0.35}, {"member": "TiCl4", "note": "0.7 per nm²; no bond to the surface; its class is unchecked against measurements", "r²SCAN+rVV10": -0.41, "rev-vdW-DF2": -0.4, "RPBE-D3": -0.48, "HSE06-D3": -0.71, "ωB97M-V": -0.51}, {"member": "TiBr4", "note": "0.7 per nm²; no bond to the surface; its class is unchecked against measurements", "r²SCAN+rVV10": -0.47, "rev-vdW-DF2": -0.46, "RPBE-D3": -0.57, "HSE06-D3": -0.86, "ωB97M-V": -0.58}, {"member": "TiI4", "note": "0.7 per nm²; no bond to the surface; its class is unchecked against measurements", "r²SCAN+rVV10": -0.56, "rev-vdW-DF2": -0.56, "RPBE-D3": -0.69, "HSE06-D3": -1.09, "ωB97M-V": -0.7}, {"member": "Ti(OMe)4", "note": "0.7 per nm²; no bond to the surface; counted from the monomer, though its vapour can be largely dimers; its class is unchecked against measurements", "r²SCAN+rVV10": -0.63, "rev-vdW-DF2": -0.57, "RPBE-D3": -0.63, "HSE06-D3": -0.91, "ωB97M-V": -0.75}, {"member": "Ti(NMe2)4", "note": "0.7 per nm²; no bond to the surface; its class is unchecked against measurements", "r²SCAN+rVV10": -0.69, "rev-vdW-DF2": -0.67, "RPBE-D3": -0.78, "HSE06-D3": -0.99, "ωB97M-V": -0.81}, {"member": "Ti(OiPr)4", "note": "0.7 per nm²; no bond to the surface; its class is unchecked against measurements", "r²SCAN+rVV10": -0.99, "rev-vdW-DF2": -0.96, "RPBE-D3": -1.05, "HSE06-D3": -1.42, "ωB97M-V": -1.21}], "agreement": {"margin": 0.05, "all methods": {"on_each_member's_sign": {"agree": 7, "disagree": 0}, "on_each_pair's_order": {"agree": 18, "disagree": 2, "too_close_to_tell": 1}}, "rev-vdW-DF2 against r²SCAN+rVV10": {"on_each_member's_sign": {"agree": 7, "disagree": 0}, "on_each_pair's_order": {"agree": 20, "disagree": 0, "too_close_to_tell": 1}, "mean_difference": 0.0314, "mean_absolute_difference_as_percent_of_the_mean_size": 5.4, "mean_absolute_difference_in_changes_between_members_as_percent_of_their_mean_size": 14.6}, "RPBE-D3 against r²SCAN+rVV10": {"on_each_member's_sign": {"agree": 7, "disagree": 0}, "on_each_pair's_order": {"agree": 20, "disagree": 1}, "mean_difference": -0.0557, "mean_absolute_difference_as_percent_of_the_mean_size": 12.5, "mean_absolute_difference_in_changes_between_members_as_percent_of_their_mean_size": 30.0}, "HSE06-D3 against r²SCAN+rVV10": {"on_each_member's_sign": {"agree": 7, "disagree": 0}, "on_each_pair's_order": {"agree": 18, "disagree": 2, "too_close_to_tell": 1}, "mean_difference": -0.337, "mean_absolute_difference_as_percent_of_the_mean_size": 57.7, "mean_absolute_difference_in_changes_between_members_as_percent_of_their_mean_size": 59.6}, "ωB97M-V against r²SCAN+rVV10": {"on_each_member's_sign": {"agree": 7, "disagree": 0}, "on_each_pair's_order": {"agree": 20, "disagree": 0, "too_close_to_tell": 1}, "mean_difference": -0.117, "mean_absolute_difference_as_percent_of_the_mean_size": 20.0, "mean_absolute_difference_in_changes_between_members_as_percent_of_their_mean_size": 27.0}}}]}